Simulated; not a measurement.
{"formula": "AgTeO4", "space_group": "P2_1/c", "property": "Bader charges", "method": {"name": "r²SCAN, with Bader's analysis of the density", "program": "our DFT code", "known_error": "In our tests on over 100 crystals, our DFT code's and VASP's mean charges of an element differed by 0.01 e in the median, and by about 0.3 e at most, in perchlorates, where our DFT code's match a calculation with all the electrons."}, "notes": ["Sites are numbered by element in the order of the structure's list, and are given only where an element's atoms differ by 0.05 e or more.", "A Bader charge is not an oxidation state: in a salt it's usually smaller, and in an alloy it also counts how the atoms share the space.", "Our own script averages the atoms' charges, and gives any maximum of the density on a bond between two like atoms of a non-metal or metalloid to those atoms.", "The values leave out spin–orbit coupling.", "The remaining notes are on the crystal's structure and ground state.", "r²SCAN can choose the wrong magnetic order, or give one to a crystal that really has none."], "caution": "The crystal's structure or ground state is in some doubt; see the notes after the results.", "structure": {"cell": {"a": 5.679, "b": 4.829, "c": 5.393, "beta": 105.21}, "sites": [["Ag", "2a", 0, 0, 0], ["Te", "2d", 0.5, 0, 0.5], ["O", "4e", 0.1785, 0.1429, 0.3744], ["O", "4e", 0.3863, 0.6896, 0.2687]], "relaxed_in": "r²SCAN", "starting_structure": "a guess, made by putting other elements into another crystal's structure, and relaxing or resizing it with learned potentials"}, "values": {"mean_charges_e": {"Ag": 1.12, "Te": 3.42, "O": -1.14}, "charges_of_unlike_sites_e": {"O1": -1.05, "O2": -1.22}, "mean_basin_volumes_Å3": {"Ag": 14.8, "Te": 8.6, "O": 12.0}}, "ground_state": {"method": "r²SCAN", "program": "our DFT code", "energy_above_hull_meV_per_atom": 0, "magnetic_order": "antiferromagnetic"}, "notes_on_the_results": {"notes": ["The remaining notes are on the crystal's structure and ground state.", "Learned potentials relaxed some other structures of this formula and put them higher, and DFT didn't calculate them, so one may still be lower.", "Without a U, the gap in r²SCAN of a compound with moments on an open d shell can be several times too narrow."]}, "run_times": {"this_property": ["Our DFT code, r²SCAN single point with Bader charges (24 atoms, 144 k-points, spin-polarised): 28 s on 16 vCPUs (AMD EPYC)."]}}